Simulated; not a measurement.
{"series": "Selective deposition: MoCl₅ [molybdenum pentachloride] on a layer of each inhibitor on bare C54-TiSi₂(001)", "what_changes": "the inhibitor", "about": "These values are gathered from the members' own records, and the series may have further members that aren't given here. A pair of members is compared in the methods that have both. The methods disagree on it if two put it in opposite orders, each by more than any stated margin, and it's otherwise too close to tell if one is within that margin. Signs are counted likewise. A percentage is null where the mean size is within the margin. Agreement between methods doesn't show that they're right.", "quantities": [{"quantity": "the whole precursor's adsorption energy on the full layer, in eV", "methods_and_checks": ["Plane-wave PAW DFT on slabs in the DFT code. Learned potentials proposed the structures, r²SCAN+rVV10 converged them, and any other method is a single point on those. Energies have no zero-point terms. Each member has the fastest of its searched reactions, by transition-state theory at 250 °C and 10 Pa, so the sort can change along the series. A product can fall back until its by-product leaves, or until a further step uses it up, which is assumed to take a second. An H atom that splits off an arriving molecule on a metal is assumed not to return. The layer is one packing in a small periodic cell, on an ideal slab, and a missing molecule repeats in every cell. A real layer has a range of gaps, and boundaries and dirt, and can spread aside to make room. A co-reactant can also change it, as by hydrolysing a silane's remaining ligands. So these numbers don't say whether a real film grows. No barrier in a layer has been checked against a measurement. Forty cases on layers were searched again, from another seed and with twice the effort. In r²SCAN+rVV10, 76 bound states moved by 0.06 eV on average (5% of the binding), and three were lower by 0.2 to 0.9 eV. 126 reactions' tops moved by 0.15 eV (13% of their mean distance from the gas's level): 12 were lower by 0.2 to 1.3 eV, and 14 higher by 0.2 to 1.0. So the fastest rate at 250 °C moved over a hundredfold on 17 of 75 faces. Both searches share their potentials and their rules for sites, and can miss the same path. These are calculated steps on ideal slabs, and no forecast of whether or where a film grows, even where the methods agree. A rule that we built on such steps called 22 of 50 published cases of selective deposition rightly (44%), where always saying “no selectivity” gets 25."], "members": [{"member": "AcOH [acetic acid]", "r²SCAN+rVV10": -1.81, "rev-vdW-DF2": -1.58, "optB88-vdW": -1.67}, {"member": "EtOH [ethanol]", "note": "It's held by a transfer of charge, with no bond, and so this depends on its coverage.", "r²SCAN+rVV10": -1.52, "rev-vdW-DF2": -1.25, "optB88-vdW": -1.45}, {"member": "Hacac [acetylacetone (enol)]", "note": "It's held by a transfer of charge, with no bond, and so this depends on its coverage.", "r²SCAN+rVV10": -2.25, "rev-vdW-DF2": -1.8, "optB88-vdW": -2.06}, {"member": "Si(nPr)(OMe)₃ [trimethoxy(propyl)silane]", "r²SCAN+rVV10": -5.31, "rev-vdW-DF2": -5.0, "optB88-vdW": -5.04}, {"member": "SiMe₂(NMe₂)₂ [bis(dimethylamino)dimethylsilane]", "r²SCAN+rVV10": -5.96, "rev-vdW-DF2": -5.45, "optB88-vdW": -5.49}, {"member": "SiMe₃(NMe₂) [(dimethylamino)trimethylsilane]", "r²SCAN+rVV10": -7.7, "rev-vdW-DF2": -7.3, "optB88-vdW": -7.43}, {"member": "aniline", "note": "It's held by a transfer of charge, with no bond, and so this depends on its coverage.", "r²SCAN+rVV10": -0.92, "rev-vdW-DF2": -0.81, "optB88-vdW": -0.97}, {"member": "pyridine", "r²SCAN+rVV10": -2.89, "rev-vdW-DF2": -2.24, "optB88-vdW": -2.57}]}, {"quantity": "the energy of the fastest reaction's top on the full layer, from the reactants, in eV", "methods_and_checks": ["Plane-wave PAW DFT on slabs in the DFT code. Learned potentials proposed the structures, r²SCAN+rVV10 converged them, and any other method is a single point on those. Energies have no zero-point terms. Each member has the fastest of its searched reactions, by transition-state theory at 250 °C and 10 Pa, so the sort can change along the series. A product can fall back until its by-product leaves, or until a further step uses it up, which is assumed to take a second. An H atom that splits off an arriving molecule on a metal is assumed not to return. The layer is one packing in a small periodic cell, on an ideal slab, and a missing molecule repeats in every cell. A real layer has a range of gaps, and boundaries and dirt, and can spread aside to make room. A co-reactant can also change it, as by hydrolysing a silane's remaining ligands. So these numbers don't say whether a real film grows. No barrier in a layer has been checked against a measurement. Forty cases on layers were searched again, from another seed and with twice the effort. In r²SCAN+rVV10, 76 bound states moved by 0.06 eV on average (5% of the binding), and three were lower by 0.2 to 0.9 eV. 126 reactions' tops moved by 0.15 eV (13% of their mean distance from the gas's level): 12 were lower by 0.2 to 1.3 eV, and 14 higher by 0.2 to 1.0. So the fastest rate at 250 °C moved over a hundredfold on 17 of 75 faces. Both searches share their potentials and their rules for sites, and can miss the same path. These are calculated steps on ideal slabs, and no forecast of whether or where a film grows, even where the methods agree. A rule that we built on such steps called 22 of 50 published cases of selective deposition rightly (44%), where always saying “no selectivity” gets 25."], "members": [{"member": "AcOH [acetic acid]", "note": "MoCl₅ → MoCl₄* + Cl*, where the product has changes beyond this equation (1 more Cl parted from the Mo). Somewhere on its path other bonds changed too, or an inhibitor was pushed up.", "r²SCAN+rVV10": -1.57, "rev-vdW-DF2": -1.5, "optB88-vdW": -1.55}, {"member": "BuPO₃H₂ [butylphosphonic acid]", "note": "[C₄H₉O₃P]H* + MoCl₅ → [C₄H₉O₃P]MoCl₄* + HCl, where the inhibitor's group is in square brackets. Its top is a constrained structure, and no saddle. Its products apart lie higher still.", "r²SCAN+rVV10": -0.7, "rev-vdW-DF2": -0.26, "optB88-vdW": -0.64}, {"member": "EtOH [ethanol]", "note": "MoCl₅ → MoCl₄* + Cl*. Its top is a constrained structure, and no saddle. Somewhere on its path inhibitors have moved across the face, with no barrier calculated for that. Somewhere on its path other bonds changed too, or an inhibitor was pushed up.", "r²SCAN+rVV10": -1.03, "rev-vdW-DF2": -0.7, "optB88-vdW": -0.87}, {"member": "Hacac [acetylacetone (enol)]", "note": "MoCl₅ → MoCl₄* + Cl*. Somewhere on its path inhibitors have moved across the face, with no barrier calculated for that. Somewhere on its path other bonds changed too, or an inhibitor was pushed up.", "r²SCAN+rVV10": -2.2, "rev-vdW-DF2": -1.89, "optB88-vdW": -2.14}, {"member": "Si(nPr)(OMe)₃ [trimethoxy(propyl)silane]", "note": "MoCl₅ → its products* (Mo–Cl parted). It's taken to have no barrier, which DFT didn't test."}, {"member": "SiMe₂(NMe₂)₂ [bis(dimethylamino)dimethylsilane]", "note": "MoCl₅ → MoCl₄* + Cl*. Its top is a constrained structure, and no saddle. Somewhere on its path inhibitors have moved across the face, with no barrier calculated for that. Somewhere on its path other bonds changed too, or an inhibitor was pushed up.", "r²SCAN+rVV10": -5.76, "rev-vdW-DF2": -5.23, "optB88-vdW": -5.3}, {"member": "SiMe₃(NMe₂) [(dimethylamino)trimethylsilane]", "note": "MoCl₅ → MoCl₄* + Cl*, where the product has changes beyond this equation (1 more Cl parted from the Mo). Somewhere on its path inhibitors have moved across the face, with no barrier calculated for that. Somewhere on its path other bonds changed too, or an inhibitor was pushed up.", "r²SCAN+rVV10": -7.51, "rev-vdW-DF2": -7.1, "optB88-vdW": -7.25}, {"member": "aniline", "note": "[C₆H₆N]* + MoCl₅ → Cl* + [C₆H₆N]MoCl₄, where the inhibitor's group is in square brackets. Its top is a constrained structure, and no saddle. Somewhere on its path other bonds changed too, or an inhibitor was pushed up.", "r²SCAN+rVV10": 0.74, "rev-vdW-DF2": 1.24, "optB88-vdW": 1.09}, {"member": "hexyne [3-hexyne]", "note": "No further reaction was searched, since in the learned potential the precursor reacts freely with the face itself. The products of scission of its Mo–Cl bond didn't keep their bonds as DFT relaxed them."}, {"member": "pyridine", "note": "The products of scission of its Mo–Cl bond didn't keep their bonds as DFT relaxed them. The products of an attack at the N that anchors the inhibitor, with a ligand going to the face's Ti didn't keep their bonds as DFT relaxed them."}]}, {"quantity": "the whole precursor's adsorption energy on the layer with one molecule missing, in eV", "methods_and_checks": ["Plane-wave PAW DFT on slabs in the DFT code. Learned potentials proposed the structures, r²SCAN+rVV10 converged them, and any other method is a single point on those. Energies have no zero-point terms. Each member has the fastest of its searched reactions, by transition-state theory at 250 °C and 10 Pa, so the sort can change along the series. A product can fall back until its by-product leaves, or until a further step uses it up, which is assumed to take a second. An H atom that splits off an arriving molecule on a metal is assumed not to return. The layer is one packing in a small periodic cell, on an ideal slab, and a missing molecule repeats in every cell. A real layer has a range of gaps, and boundaries and dirt, and can spread aside to make room. A co-reactant can also change it, as by hydrolysing a silane's remaining ligands. So these numbers don't say whether a real film grows. No barrier in a layer has been checked against a measurement. Forty cases on layers were searched again, from another seed and with twice the effort. In r²SCAN+rVV10, 76 bound states moved by 0.06 eV on average (5% of the binding), and three were lower by 0.2 to 0.9 eV. 126 reactions' tops moved by 0.15 eV (13% of their mean distance from the gas's level): 12 were lower by 0.2 to 1.3 eV, and 14 higher by 0.2 to 1.0. So the fastest rate at 250 °C moved over a hundredfold on 17 of 75 faces. Both searches share their potentials and their rules for sites, and can miss the same path. These are calculated steps on ideal slabs, and no forecast of whether or where a film grows, even where the methods agree. A rule that we built on such steps called 22 of 50 published cases of selective deposition rightly (44%), where always saying “no selectivity” gets 25."], "members": [{"member": "AcOH [acetic acid]", "r²SCAN+rVV10": -4.09, "rev-vdW-DF2": -3.77, "optB88-vdW": -3.85}, {"member": "EtOH [ethanol]", "r²SCAN+rVV10": -2.66, "rev-vdW-DF2": -2.19, "optB88-vdW": -2.5}, {"member": "Hacac [acetylacetone (enol)]", "r²SCAN+rVV10": -5.62, "rev-vdW-DF2": -5.26, "optB88-vdW": -5.36}, {"member": "Si(nPr)(OMe)₃ [trimethoxy(propyl)silane]", "r²SCAN+rVV10": -8.01, "rev-vdW-DF2": -7.5, "optB88-vdW": -7.58}, {"member": "SiMe₂(NMe₂)₂ [bis(dimethylamino)dimethylsilane]", "r²SCAN+rVV10": -7.82, "rev-vdW-DF2": -7.31, "optB88-vdW": -7.4}, {"member": "SiMe₃(NMe₂) [(dimethylamino)trimethylsilane]", "note": "The full layer's own pose binds less well without the missing molecule.", "r²SCAN+rVV10": -7.35, "rev-vdW-DF2": -6.94, "optB88-vdW": -7.0}, {"member": "aniline", "r²SCAN+rVV10": -2.6, "rev-vdW-DF2": -2.07, "optB88-vdW": -2.44}, {"member": "hexyne [3-hexyne]", "r²SCAN+rVV10": -6.09, "rev-vdW-DF2": -5.78, "optB88-vdW": -5.81}, {"member": "pyridine", "r²SCAN+rVV10": -4.21, "rev-vdW-DF2": -4.05, "optB88-vdW": -4.12}]}, {"quantity": "the energy of the fastest reaction's top on the layer with one molecule missing, from the reactants, in eV", "methods_and_checks": ["Plane-wave PAW DFT on slabs in the DFT code. Learned potentials proposed the structures, r²SCAN+rVV10 converged them, and any other method is a single point on those. Energies have no zero-point terms. Each member has the fastest of its searched reactions, by transition-state theory at 250 °C and 10 Pa, so the sort can change along the series. A product can fall back until its by-product leaves, or until a further step uses it up, which is assumed to take a second. An H atom that splits off an arriving molecule on a metal is assumed not to return. The layer is one packing in a small periodic cell, on an ideal slab, and a missing molecule repeats in every cell. A real layer has a range of gaps, and boundaries and dirt, and can spread aside to make room. A co-reactant can also change it, as by hydrolysing a silane's remaining ligands. So these numbers don't say whether a real film grows. No barrier in a layer has been checked against a measurement. Forty cases on layers were searched again, from another seed and with twice the effort. In r²SCAN+rVV10, 76 bound states moved by 0.06 eV on average (5% of the binding), and three were lower by 0.2 to 0.9 eV. 126 reactions' tops moved by 0.15 eV (13% of their mean distance from the gas's level): 12 were lower by 0.2 to 1.3 eV, and 14 higher by 0.2 to 1.0. So the fastest rate at 250 °C moved over a hundredfold on 17 of 75 faces. Both searches share their potentials and their rules for sites, and can miss the same path. These are calculated steps on ideal slabs, and no forecast of whether or where a film grows, even where the methods agree. A rule that we built on such steps called 22 of 50 published cases of selective deposition rightly (44%), where always saying “no selectivity” gets 25."], "members": [{"member": "AcOH [acetic acid]", "note": "MoCl₅ → its products* (Mo–Cl parted). It's taken to have no barrier, which DFT didn't test."}, {"member": "BuPO₃H₂ [butylphosphonic acid]", "note": "MoCl₅ → its products* (Mo–Cl parted). It's taken to have no barrier, which DFT didn't test."}, {"member": "EtOH [ethanol]", "note": "[C₂H₅O]* + MoCl₅ → Cl* + [C₂H₅O]MoCl₄, where the inhibitor's group is in square brackets. Its top is a constrained structure, and no saddle.", "r²SCAN+rVV10": -1.54, "rev-vdW-DF2": -1.08, "optB88-vdW": -1.37}, {"member": "Hacac [acetylacetone (enol)]", "note": "MoCl₅ → MoCl₄* + Cl*. Its top is a constrained structure, and no saddle. Somewhere on its path inhibitors have moved across the face, with no barrier calculated for that. Somewhere on its path other bonds changed too, or an inhibitor was pushed up.", "r²SCAN+rVV10": -5.33, "rev-vdW-DF2": -5.12, "optB88-vdW": -5.14}, {"member": "Si(nPr)(OMe)₃ [trimethoxy(propyl)silane]", "note": "MoCl₅ → MoCl₄* + Cl*. Its top is a constrained structure, and no saddle.", "r²SCAN+rVV10": -7.9, "rev-vdW-DF2": -7.4, "optB88-vdW": -7.47}, {"member": "SiMe₂(NMe₂)₂ [bis(dimethylamino)dimethylsilane]", "note": "MoCl₅ → MoCl₄* + Cl*. Somewhere on its path other bonds changed too, or an inhibitor was pushed up.", "r²SCAN+rVV10": -7.72, "rev-vdW-DF2": -7.2, "optB88-vdW": -7.32}, {"member": "SiMe₃(NMe₂) [(dimethylamino)trimethylsilane]", "note": "MoCl₅ → MoCl₄* + Cl*, where the product has changes beyond this equation (1 more Cl parted from the Mo). It's taken to have no barrier, which DFT didn't test. Somewhere on its path other bonds changed too, or an inhibitor was pushed up."}, {"member": "aniline", "note": "MoCl₅ → MoCl₄* + Cl*. Its top is a constrained structure, and no saddle. Somewhere on its path inhibitors have moved across the face, with no barrier calculated for that. Somewhere on its path other bonds changed too, or an inhibitor was pushed up.", "r²SCAN+rVV10": -2.39, "rev-vdW-DF2": -2.1, "optB88-vdW": -2.18}, {"member": "hexyne [3-hexyne]", "note": "No further reaction was searched, since in the learned potential the precursor reacts freely with the face itself. The products of scission of its Mo–Cl bond didn't keep their bonds as DFT relaxed them."}, {"member": "pyridine", "note": "MoCl₅ → MoCl₄* + Cl*. Somewhere on its path inhibitors have moved across the face, with no barrier calculated for that. Somewhere on its path other bonds changed too, or an inhibitor was pushed up.", "r²SCAN+rVV10": -3.98, "rev-vdW-DF2": -3.77, "optB88-vdW": -3.87}]}]}